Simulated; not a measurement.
{"property": "nucleation of a metal on a surface: a small cluster", "metal": "Co", "atoms": 3, "substrate": "bare GaAs(110)", "series": ["Co clusters on bare GaAs(110), by the number of atoms", "Clusters of 3 atoms on bare GaAs(110), by the metal", "Clusters of 3 Co atoms, by the substrate"], "slab": "The slab was cut from the bulk crystal, with 5 atomic layers and a bare, relaxed back. The lowest 2 are held. Its cell has 60 atoms.", "method": "Plane-wave PAW DFT, with a dipole correction, a 2×2 k-mesh shifted off Γ and 0.03 eV of Gaussian smearing, from which the energies are extrapolated to none. r²SCAN+rVV10 (cutoff 510 eV) chose the structures. PBEsol (420 eV) and rev-vdW-DF2 (420 eV) relaxed those again wherever they give a value, with no wider search. All are on r²SCAN+rVV10's lattice. In the DFT code each final energy had a search for lower electronic states with collinear spins, which doesn't try every magnetic order. There is no spin–orbit, zero-point or thermal term, and no vibrations were calculated. The free atom is in each method's lowest state, which needn't be the real atom's.", "search": "The learned potentials PET-MAD-S v1.6.0 and PET-OMat-S v1.0.0 (with D3) and a third one relaxed 530 random, grown and altered starts, and any that split or came within 4.3 Å of its periodic image was dropped. r²SCAN+rVV10 at 450 eV on a 1×1 k-mesh shifted off Γ began to relax 8 of their low structures, and went on with 2, of which 2 had the full settings. A potential also chose some of the relaxations' steps, but every structure here ends on DFT's own forces (at most 0.06 eV/Å, or 0.08 in the other relaxed methods).", "definitions": "On the learned potentials most of this metal's clusters break bonds of this surface, so flat and heaped ones aren't compared. The energies are of the lowest structure that was met by relaxing clusters onto the surface, and include any reaction, so the binding against free atoms is only a lower bound. A positive binding is a gain.", "known_errors": "This method missed our own marks against measurements. In r²SCAN+rVV10, dimers' binding on metals had a median error of 47% (0.09 eV; always guessing the measured median gives 34%), too strong in 6 of 14, with the right sign in 10 of 11 changes over 0.1 eV. Lone atoms' binding, nearly all on metals, had a median error of 26% (0.53 eV; always guessing the measured median gives 15%), too strong in 21 of 26, with the right sign in 48 of 62 changes over 0.1 eV. Whether the flat cluster of six is the lower gave the observed wetting in 50 of 59 pairs, and wrongly said 'wets' in 9 and 'does not wet' in 0, while guessing that metals alone are wetted gets 50. No nitride, silica or passivated face was among these. A search of twice the effort from another seed, on 5 random pairs of this sort, ended over 0.1 eV lower for 3 of 10 structures and as much higher for 1 (by at most 0.6 eV, or 4% of that one's binding against free atoms).", "doubts": ["Some of these results are doubtful; see the notes after them."], "energies_eV": {"binding per atom, against lone adatoms": {"r²SCAN+rVV10": 0.51, "rev-vdW-DF2": 0.63}, "energy per atom over the bulk metal": {"r²SCAN+rVV10": 1.29, "PBEsol": 1.11, "rev-vdW-DF2": 1.18}, "binding per atom, against free atoms": {"r²SCAN+rVV10": 3.61, "PBEsol": 4.71, "rev-vdW-DF2": 3.99}}, "agreement_on_the_sign": {"binding per atom, against lone adatoms": "all 2 methods agree"}, "changes_of_form": ["The methods' values for the lowest cluster are of unlike magnetic states, whose atoms' moments sum to 5.0 μB in r²SCAN+rVV10, 1.1 μB in PBEsol and 2.8 μB in rev-vdW-DF2."], "structures_in_r²SCAN+rVV10": {"surface_cell_ang": [[11.98, 0.0], [0.0, 11.3]], "lowest": {"shape": "planar", "distances_between_neighbours_ang": [2.37, 2.38], "each_atom's_nearest_in_the_slab_ang": ["Ga 2.52, Ga 2.62, Ga 2.64, As 2.67, As 2.67, As 2.70", "As 2.35, Ga 2.35, As 2.37, As 2.37", "Ga 2.43, Ga 2.52, As 2.54, As 2.54, As 2.60, Ga 2.63"], "heights_over_the_clean_slab's_highest_atom_but_H_ang": [-0.46, -0.5, -0.7], "slab_bonds_parted": {"As–Ga": 3}, "largest_move_of_a_slab_atom_but_H_ang": 2.6, "bader_charge_e": 0.64, "atoms'_Hirshfeld_moments_muB": [1.8, 1.6, 1.6], "moment_of_the_cell_muB": 5.0, "highest_filled_and_lowest_empty_level_on_the_mesh_from_the_vacuum_eV": [-4.74, -3.99], "binding_within_the_cluster_lifted_off_and_frozen_eV": 3.71, "binding_of_that_frozen_cluster_to_the_slab_eV": 7.1, "distance_to_its_periodic_image_ang": 8.1, "atoms_from_its_middle_ang": ["Co 1.93 -0.55 0.10", "Co 0.05 0.89 0.05", "Co -1.98 -0.34 -0.15"], "nearest_slab_atoms_ang": ["As 1.98 2.10 0.61", "Ga -0.16 -0.79 1.69", "As -1.91 2.08 0.65", "As -0.02 -0.69 -1.72", "Ga -4.04 0.92 0.13", "Ga -2.00 -2.23 -1.80", "Ga 1.95 -2.21 -1.81", "As -3.99 -0.73 -1.76", "Ga 4.03 1.02 -0.04", "As 2.02 -3.19 0.50", "As 3.99 -0.76 -1.73", "As -2.04 -3.19 0.50"]}}, "lone_adatom": {"binding_against_the_free_atom_eV": {"r²SCAN+rVV10": 3.09, "rev-vdW-DF2": 3.35}, "in_r²SCAN+rVV10": {"each_atom's_nearest_in_the_slab_ang": ["Ga 2.38, Ga 2.49, Ga 2.60, As 2.63, As 2.67, As 2.69"], "heights_over_the_clean_slab's_highest_atom_but_H_ang": [-0.56], "largest_move_of_a_slab_atom_but_H_ang": 0.55, "bader_charge_e": 0.28, "atoms'_Hirshfeld_moments_muB": [1.5], "moment_of_the_cell_muB": 1.0, "highest_filled_and_lowest_empty_level_on_the_mesh_from_the_vacuum_eV": [-4.85, -3.85]}}, "free_atom's_unpaired_electrons": {"r²SCAN+rVV10": 3.0, "PBEsol": 3.0, "rev-vdW-DF2": 3.0, "HSE06+D3(BJ)": 3.0}, "bulk_metal_cohesive_energy_eV": {"r²SCAN+rVV10": 4.89, "PBEsol": 5.82, "rev-vdW-DF2": 5.17}, "fcc_Co_over_the_hcp_that_is_the_reference_eV": {"r²SCAN+rVV10": -0.04, "PBEsol": 0.02, "rev-vdW-DF2": 0.02}, "clean_slab_in_r²SCAN+rVV10": {"band_edges_from_the_vacuum_on_a_2x2_mesh_through_Gamma_eV": [-5.17, -4.16]}, "other_runs": "Those of the lone adatom, the clean slab and the other references are in this pair's record of two atoms, and each smaller cluster's in its own.", "notes_on_the_results": {"doubts": ["An atom of the lowest cluster of 2 lies 0.7 Å below the slab's highest atom but H, and so in the surface or a hollow of it.", "An atom of the lowest cluster lies 0.7 Å below the slab's highest atom but H, and so in the surface or a hollow of it.", "On the learned potentials, bonds of the slab parted under 66% of the clusters of four that were let down on it. Such structures are many, so a lower one may well have been missed, for the lone adatom too.", "The program questioned the state or energy of the lowest cluster of 2 in HSE06+D3(BJ) (dispersion_reference_change)."]}, "run_times": ["relaxations with a learned potential, and not DFT, 2 runs (63 atoms): 10 to 21 s each on one shared H100.", "search for a cluster's structures on the learned potential PET-MAD-S v1.6.0 (63 atoms): 617 s on 8 vCPUs (AMD EPYC).", "search for a cluster's structures on the learned potential PET-OMat-S v1.0.0 (63 atoms): 459 s on 8 vCPUs (AMD EPYC).", "r²SCAN+rVV10 points of a first look at a cluster, in the DFT code, 2 runs (63 atoms): 166 to 731 s each on 8 vCPUs (AMD EPYC, Intel Xeon).", "r²SCAN+rVV10 points of a first look at a cluster (first steps chosen on PET-MAD-S v1.6.0, corrected to them), in the DFT code, 2 runs (63 atoms): 211 to 312 s each on 8 vCPUs (AMD EPYC, AMD EPYC 9755).", "r²SCAN+rVV10 points of a first look at a cluster (first steps chosen on PET-OMat-S v1.0.0, corrected to them), in the DFT code, 4 runs (63 atoms): 144 to 256 s each on 8 vCPUs (AMD EPYC, AMD EPYC 9755).", "r²SCAN+rVV10 points that relax a cluster (first steps chosen on PET-OMat-S v1.0.0, corrected to them), in the DFT code (63 atoms): 219 s on 8 vCPUs (AMD EPYC).", "r²SCAN+rVV10 points that relax a cluster (first steps chosen on PET-MAD-S v1.6.0, corrected to them), in the DFT code (63 atoms): 308 s on 8 vCPUs (AMD EPYC).", "r²SCAN+rVV10 points that relax a cluster, with the search for lower states (first steps chosen on PET-OMat-S v1.0.0, corrected to them), in the DFT code (63 atoms): 1,581 s on 16 vCPUs (Intel Xeon).", "r²SCAN+rVV10 points that relax a cluster, with the search for lower states (first steps chosen on PET-MAD-S v1.6.0, corrected to them), in the DFT code (63 atoms): 4,041 s on 16 vCPUs (AMD EPYC).", "PBEsol points that relax a cluster, with the search for lower states (first steps chosen on PET-MAD-S v1.6.0, corrected to them), in the DFT code (63 atoms): 332 s on 16 vCPUs (AMD EPYC).", "rev-vdW-DF2 points that relax a cluster, with the search for lower states (first steps chosen on PET-MAD-S v1.6.0, corrected to them), in the DFT code (63 atoms): 529 s on 16 vCPUs (AMD EPYC).", "r²SCAN+rVV10 single points of a cluster lifted off its slab, with the search for lower states, in the DFT code (3 atoms): 799 s on 8 vCPUs (AMD EPYC 9755)."]}